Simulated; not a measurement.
{"material": "amorphous Si₂₀Ge₈Te₇₂", "family": "chalcogenide glasses", "design": {"Ge": 8, "As": 0, "Sb": 0, "Si": 20, "Ga": 0, "chalcogens": {"Te": 100}}, "nominal_atomic_percent": {"Si": 20, "Ge": 8, "Te": 72.0}, "method": "One small cell of this glass, which a learned potential quenched from the melt. r²SCAN-D3 in the DFT code relaxed the atoms without spin, in a cell whose volume the potential had set, and HSE06 was run on the result. A gap lies between a cell's highest filled and lowest empty levels at Γ. The gap without tail states leaves about four orbitals per hundred atoms out of each band. The formation energy is from the elements' crystals, with no correction. The quench is many orders of magnitude faster than any real melt's, and the glass has no hydrogen or pores, so a deposited film may be denser or lighter. This composition may crystallise or unmix when it is really melted. In tests r²SCAN-D3 lowered the potential's resting cells by 20 to 75 meV/atom, so the potential's structures are approximate.", "check_against_measurements": "None of these values has been checked against measurements.", "atoms_in_the_cell": {"Ge": 6, "Si": 16, "Te": 57}, "shows_crystalline_order": false, "formation_energy_ev_per_atom": 0.045, "r2scan_gap_ev": 0.466, "r2scan_gap_without_tail_states_ev": 0.978, "hse06_gap_ev": 0.768, "hse06_gap_without_tail_states_ev": 1.333, "relaxation": {"converged": true, "steps": 13, "energy_change_ev": -1.637, "largest_force_left_ev_per_angstrom": 0.052}, "structure_from_the_learned_potential": {"cubic_cell_side_angstrom": 14.243, "positions_angstrom": {"Ge": [[9.408, 13.54, 10.352], [7.305, 11.067, 7.756], [8.378, 9.016, 6.646], [4.911, 10.054, 0.717], [6.913, 4.568, 4.624], [8.488, 6.804, 13.887]], "Si": [[9.84, 12.263, 5.197], [4.293, 13.23, 1.74], [1.22, 3.624, 2.994], [11.486, 13.758, 2.845], [13.251, 1.471, 11.121], [9.493, 6.761, 3.266], [11.233, 0.532, 13.505], [13.876, 3.893, 8.586], [4.343, 1.348, 1.65], [6.32, 5.935, 10.706], [12.948, 0.51, 9.028], [6.024, 2.626, 9.443], [0.56, 5.528, 0.433], [4.424, 13.331, 9.288], [11.948, 8.131, 0.64], [7.294, 6.114, 8.633]], "Te": [[11.836, 2.503, 7.949], [13.033, 6.21, 9.07], [9.713, 12.888, 13.014], [5.856, 6.339, 2.945], [0.827, 3.16, 10.721], [4.875, 4.612, 6.276], [8.004, 3.688, 8.228], [2.264, 6.292, 12.996], [12.495, 6.762, 6.403], [9.216, 7.668, 8.833], [7.314, 2.033, 4.033], [8.24, 4.973, 12.016], [5.595, 13.358, 11.534], [4.698, 11.126, 8.051], [11.758, 7.823, 3.158], [5.439, 8.182, 11.39], [9.294, 5.422, 5.402], [0.447, 8.239, 11.689], [3.454, 10.644, 12.881], [7.637, 8.483, 3.329], [10.747, 1.52, 1.531], [5.926, 7.697, 14.161], [9.258, 5.065, 1.441], [6.437, 12.143, 1.039], [7.007, 1.501, 11.481], [2.417, 12.754, 0.069], [4.389, 4.353, 10.299], [3.515, 9.63, 2.896], [13.932, 13.372, 2.363], [3.651, 12.186, 3.935], [0.269, 10.025, 7.926], [11.389, 0.021, 5.309], [13.905, 9.716, 0.388], [10.761, 10.233, 6.327], [13.621, 14.058, 12.97], [4.339, 4.541, 14.173], [1.317, 3.893, 6.689], [4.813, 1.113, 7.814], [2.144, 8.911, 9.619], [9.909, 8.998, 13.679], [13.786, 2.992, 4.765], [11.744, 12.597, 9.26], [3.369, 1.995, 13.648], [5.543, 7.159, 7.13], [7.706, 13.127, 6.192], [13.842, 10.712, 3.019], [1.317, 6.16, 2.778], [11.057, 2.483, 11.886], [0.538, 8.251, 5.857], [6.701, 2.203, 1.384], [0.323, 3.009, 0.727], [1.999, 13.254, 10.142], [9.844, 11.846, 2.694], [0.863, 14.196, 7.831], [8.293, 11.101, 10.143], [3.345, 2.429, 3.723], [12.5, 5.975, 13.705]]}}, "structure_relaxed_by_dft": {"cubic_cell_side_angstrom": 14.243, "positions_angstrom": {"Ge": [[9.553, 13.675, 10.363], [7.143, 11.15, 7.513], [8.186, 8.888, 6.528], [5.083, 10.028, 0.575], [6.82, 4.985, 4.393], [8.43, 6.83, 13.984]], "Si": [[9.881, 12.172, 5.199], [4.393, 13.176, 1.488], [1.429, 3.442, 3.131], [11.595, 13.728, 2.825], [13.26, 1.42, 11.052], [9.426, 7.042, 3.308], [11.284, 0.491, 13.489], [13.704, 4.008, 8.674], [4.564, 1.275, 1.529], [6.293, 5.799, 10.831], [13.013, 0.44, 8.96], [6.027, 2.607, 9.401], [0.648, 5.41, 0.641], [4.385, 13.366, 9.179], [11.986, 8.091, 0.728], [7.216, 6.146, 8.758]], "Te": [[11.878, 2.433, 7.888], [12.575, 6.235, 8.911], [9.76, 12.827, 12.993], [5.587, 7.13, 3.304], [0.506, 3.439, 10.931], [4.794, 4.688, 6.046], [8.002, 3.75, 8.29], [2.26, 6.203, 13.083], [12.52, 6.52, 6.183], [8.946, 7.92, 8.98], [7.502, 2.43, 4.018], [8.268, 4.966, 12.165], [5.854, 13.128, 11.328], [4.508, 11.235, 7.878], [11.636, 8.17, 3.234], [5.755, 8.167, 11.459], [9.062, 5.92, 5.535], [14.123, 7.885, 11.883], [3.594, 10.438, 12.694], [7.733, 8.911, 3.094], [10.934, 1.563, 1.51], [5.798, 7.504, 14.237], [8.957, 5.204, 1.661], [6.591, 12.132, 0.832], [7.101, 1.356, 11.357], [2.598, 12.698, 13.948], [4.363, 4.215, 10.392], [3.35, 9.799, 2.55], [13.954, 13.269, 2.074], [3.788, 12.232, 3.738], [0.111, 9.975, 7.864], [11.669, 13.958, 5.324], [14.058, 9.495, 0.447], [10.588, 10.101, 6.389], [13.687, 14.09, 12.955], [4.207, 4.491, 0.175], [1.33, 3.891, 6.959], [5.023, 1.064, 7.697], [1.525, 9.28, 10.113], [9.971, 8.908, 13.618], [14.063, 2.738, 4.937], [11.685, 12.593, 9.057], [3.686, 1.913, 13.529], [5.317, 7.061, 7.318], [7.847, 13.294, 6.19], [14.013, 10.753, 3.123], [1.523, 5.995, 2.96], [10.916, 2.191, 11.634], [0.583, 8.052, 5.967], [7.04, 1.826, 1.423], [0.412, 2.911, 0.919], [2.148, 13.617, 10.276], [9.874, 11.911, 2.654], [0.938, 14.112, 7.804], [7.87, 11.368, 10.096], [3.512, 2.06, 3.7], [12.494, 5.79, 14.098]]}}, "run_times": ["a learned potential's quench at 0.5 K/ps in LAMMPS, 4 melts to a run, 4 runs (400 atoms): 3,662 to 5,828 s each on 4 vCPUs (AMD EPYC, Intel Xeon).", "a learned potential's quench of 6 small cells in LAMMPS (79 atoms): 220 s on 4 vCPUs (AMD EPYC).", "r²SCAN-D3 relaxation, 6 runs (79 to 81 atoms): 145 to 619 s each on 16 vCPUs (AMD EPYC, Intel Xeon).", "r²SCAN-D3 single point, 6 runs (79 to 81 atoms): 13 to 32 s each on 16 vCPUs (AMD EPYC, Intel Xeon).", "HSE06 single point, 6 runs (79 to 81 atoms): 28 to 54 s each on 16 vCPUs (AMD EPYC, Intel Xeon)."]}